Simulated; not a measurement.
{"what": "One Ar atom of 50 eV hits fluorinated monoclinic HfO₂(-111), with 18.3 F per nm², after 4.6 exchanges per nm² of O for 2 F, along the normal, as an ion from a plasma would", "aimed_at": "point 1 of an evenly scattered sequence", "series": "Other records change one of the energy, the projectile, the angle, the aim and the surface.", "method": "Born–Oppenheimer dynamics on r²SCAN forces from plane-wave PAW DFT in VASP, at a cutoff of 400 eV, with the PAW files F_GW_new, Hf_sv_GW, O_GW_new and Ar_GW, the Γ point, Gaussian smearing of 0.08 eV and no dipole correction. Our script moved the atoms by velocity Verlet, with a varying time step. The slab was relaxed in r²SCAN, to forces of 0.04 eV/Å, and starts at rest, with no thermal or zero-point motion. The Ar arrives as a neutral atom with 50 eV far from the surface, and stands for an ion that has been neutralised on its way in. The atoms at the slab's back are on weak springs, with friction and a mass of at least 16 daltons, so that they take up the shock as a deep solid would. Atoms over 4.6 Å to the side of the first contact have a weaker friction, which takes up what would have spread sideways, unless the projectile has touched them or they're off their sites. Spin-polarised states are tried as atoms come loose. They're also tried every 70 steps while a bond is broken. If a trial's state is lower, and the atom or group that gains the moment is loose, that gets the difference back as motion, having been pulled back by too high a state. Otherwise the difference is lost. Whatever comes clear of the slab is taken out of the cell, and its energy is corrected for the rest of its way by calculating it and the slab apart. The run ends 60 fs after the last atom had 1 eV or was on its way out, or at a limit of time or steps. It goes on for up to 510 fs after the hardest collision while a halogen, or a projectile heavier than He, is driven in and most of the energy is potential, since it may then rebound. If a bond has changed, an atom other than H is over 2 Å from its place, or the slab has gained or lost an atom, it's then relaxed with its back held, which is a sudden quench.", "surface": "The slab was cut from the bulk crystal, with 3 trilayers, of which the lowest is held. Some of the top layer's O were each exchanged for two F, at places that were sought with the learned potential PET-MAD and ranked in r²SCAN+rVV10. That layer is an oxyfluoride, with about a quarter of the F below the surface. Its back has the same ending, which is held too. The modified layer is the lowest of 18,042 structures that a search on learned potentials tried, of which r²SCAN+rVV10 in our DFT code relaxed and ranked the best. It needn't be the form that a plasma leaves. The cell is Hf₃₆O₄₂F₆₀, over 131 Å², and 13.2 Å thick. Here only 45 atoms count as its back, and the rest are free. Before the impact, as judged by distance, 60 of the cell's 60 F atoms are already bonded to the host.", "known_errors": "This is one trajectory, and no yield or mean. The first collision changes smoothly with the aim and the energy, but what leaves and what damage stays can change wholly with a shift of a few tenths of an Å, as a real surface's vibrations would bring. The surface is undamaged, where one under a plasma is soon disordered. The electrons stay in their ground state, so an ion's neutralisation energy and any heating of the electrons are left out. Along the part of its path that lies no more than 1 Å outside the slab, Lindhard and Scharff's formula puts the projectile's loss to them at 5.5 eV (11% of its energy), which is only a rough guide for so slow an atom, and ignores the slab's gap, which should lessen it. The usual cells' sizes and frictions were tested with the learned potential NEP89 and a ZBL repulsion, on 780 impacts of Ar at 25 to 75 eV on 13 surfaces, against cells of about 800 to 1,500 atoms, which for the amorphous ones were wider but no deeper. The projectile's fate was the same in 97%, and the energy that it kept differed by a mean 0.4% of the impact's. Where either cell lost an atom off its top, both lost as many in about 70%. The counts of broken bonds differed by 28% of their mean. This sort of impact hasn't been checked against measurements.", "depths": "Depths count down from the host's top, which is the highest atom of its own elements in the slab at rest, outside any loose molecule, and are negative above that. Bonds are judged by distance.", "first_atoms_near_the_line_of_flight_in_r²SCAN": [{"atom": "F", "depth_Å": 2.14, "off_the_line_by_Å": 0.85, "bonded_to": "2 Hf", "its_shortest_bond_Å": 2.04, "Bader_charge_e": -0.71}, {"atom": "Hf", "depth_Å": 2.92, "off_the_line_by_Å": 1.61, "bonded_to": "2 O and 6 F", "its_shortest_bond_Å": 2.1, "Bader_charge_e": 2.83}, {"atom": "F", "depth_Å": 3.08, "off_the_line_by_Å": 1.74, "bonded_to": "2 Hf", "its_shortest_bond_Å": 2.1, "Bader_charge_e": -0.73}, {"atom": "Hf", "depth_Å": 3.68, "off_the_line_by_Å": 1.91, "bonded_to": "3 O and 5 F", "its_shortest_bond_Å": 2.04, "Bader_charge_e": 2.77}], "outcome_in_r²SCAN": "The Ar is reflected, and keeps 1.92 eV (3.8% of its energy). Nothing else leaves within 430 fs. Once relaxed, atoms of the slab that have moved by over 1 Å: 1 O and 3 F (the deepest began 4.5 Å beneath the host's top), of which 2 took a like atom's place. The furthest move is 2.72 Å. Bonds between its remaining atoms that are broken: 2 Hf–F and 1 Hf–O. New ones: 3 Hf–F (2.12 to 2.37 Å).", "the_trajectory_in_r²SCAN": {"fs": 430, "steps": 184, "the_projectile's_greatest_depth_Å": 3.35, "its_closest_approaches_Å": {"F": 1.49, "Hf": 1.96, "O": 2.37}, "what_came_clear": [{"what": "Ar", "through": "the top", "clear_after_fs": 286, "kinetic_energy_far_away_eV": 1.92, "degrees_from_the_normal": 19, "turned_by_degrees": 161, "cost_of_the_rest_of_its_way_when_taken_out_eV": 0.04}], "greatest_kinetic_energy_of_one_of_the_slab's_atoms_eV": {"O": {"in_the_trajectory": 4.69, "from_a_head-on_collision_of_two_free_atoms": 40.84}, "Hf": {"in_the_trajectory": 1.33, "from_a_head-on_collision_of_two_free_atoms": 29.89}, "F": {"in_the_trajectory": 14.73, "from_a_head-on_collision_of_two_free_atoms": 43.68}}, "where_the_energy_is_at_the_end_eV": {"the_motion_of_all_that_left": 1.92, "the_motion_of_all_that_stayed": 12.82, "potential_energy": 14.51, "taken_up_by_friction": 21.42, "lost_by_the_total's_error": -0.68}, "some_steps": {"columns": ["fs", "the projectile's depth, Å", "its kinetic energy, eV", "its nearest atom, Å", "the slab's kinetic energy, eV", "the potential energy, eV"], "rows": [[0.8, -2.51, 50.02, "F 3.56", 0.0, -0.03], [5.0, -1.86, 50.03, "F 3.39", 0.0, -0.04], [9.2, -1.21, 50.01, "F 3.05", 0.0, -0.03], [13.4, -0.56, 49.82, "F 2.63", 0.0, 0.16], [17.6, 0.09, 48.67, "F 2.22", 0.02, 1.27], [21.9, 0.73, 42.91, "F 1.69", 0.57, 6.45], [25.7, 1.24, 32.25, "F 1.49", 5.29, 12.45], [26.7, 1.37, 29.68, "F 1.50", 7.69, 12.6], [48.5, 2.92, 11.05, "F 1.99", 17.83, 21.11], [89.0, 3.28, 1.54, "F 2.08", 19.33, 28.54], [202.4, 1.17, 1.21, "F 2.96", 18.69, 21.98], [274.3, -0.71, 1.98, "F 3.46", 15.32, 19.93], [315.8, null, null, null, 15.44, 17.73], [399.8, null, null, null, 13.3, 15.42]]}}, "the_hardest_collision": {"about": "The step with the greatest force on the projectile, before anything had left. Its potential energy counts from the slab at rest and the projectile far away, and is a single point in each method on r²SCAN's structures.", "fs": 25.7, "depth_Å": 1.24, "nearest_atom": "F", "distance_Å": 1.49, "r²SCAN_force_eV_per_Å": 35.8, "the_projectile's_kinetic_energy_eV": 32.25, "potential_energy_eV": {"r²SCAN": 12.45, "r²SCAN+rVV10": 12.25, "PBEsol": 11.77, "RPBE": 13.1}, "the_methods'_spread": "1.33 eV, which is 3% of the impact's energy"}, "afterwards": {"about": "The slab was relaxed in r²SCAN to forces of 0.06 eV/Å, which can leave a few tenths of an eV of strain. The lasting energy is that of this slab, and of each atom or group that was taken out, relaxed and at rest, over the untouched slab's and the free projectile's. The other methods' are single points on r²SCAN's structures.", "lasting_energy_eV (negative is downhill)": {"r²SCAN": 0.48, "r²SCAN+rVV10": 0.57, "PBEsol": 0.51, "RPBE": 0.06}, "methods_on_its_sign": "too near zero to tell", "starting_places_with_no_like_atom_within_1_Å": "1 O and 1 F", "the_furthest_moves_of_over_1_Å": ["F from 0.69 -2.13 -4.20 to 0.16 0.51 -4.61", "F from 0.79 0.32 -2.14 to 1.97 -2.09 -2.14", "O from 0.23 0.49 -4.54 to 0.72 0.36 -2.19", "F from 1.90 -2.05 -2.23 to 0.69 -2.09 -4.11"]}, "starting_structure": {"about": "36 atoms at and beneath the first contact, relaxed in r²SCAN. All places are in Cartesian Å, with x and y from the aim, and z from the host's top. The line of flight crosses x = y = 0 at z = 3.29.", "cell": [[11.87, 0.0, 0.0], [-4.945, 11.033, 0.0], [0.0, 0.0, 27.2]], "r²SCAN_gap_on_these_k-points_eV": 5.08, "atoms": ["F 1.69 2.86 1.24", "F -4.38 -0.26 1.05", "F -1.05 3.85 1.01", "F 4.63 -0.44 1.01", "Hf 0.52 3.63 0.00", "F -0.44 2.08 -0.97", "F 4.84 -2.06 -1.32", "F 1.98 3.07 -1.50", "F 0.00 4.99 -1.56", "F -4.21 -1.08 -1.58", "F 1.31 -4.53 -1.62", "F -2.76 1.01 -1.92", "F 0.79 0.32 -2.14", "F 1.90 -2.05 -2.23", "F 3.59 -0.25 -2.54", "F -1.81 3.24 -2.68", "F -2.30 -4.11 -2.81", "Hf -0.89 1.35 -2.92", "F -1.61 -0.65 -3.08", "Hf 4.89 1.12 -3.28", "Hf 1.78 -3.87 -3.31", "Hf -3.66 -0.28 -3.40", "Hf 2.50 3.57 -3.44", "F 0.53 2.79 -3.47", "F -0.11 -4.64 -3.66", "Hf 1.84 -0.50 -3.68", "O 2.88 1.50 -4.04", "O -3.50 -2.18 -4.13", "F 0.69 -2.13 -4.20", "O -2.51 1.46 -4.32", "F 3.11 -2.30 -4.33", "O 0.23 0.49 -4.54", "F -1.33 -3.09 -5.39", "O 2.30 -0.38 -5.81", "O -1.71 -0.52 -6.38", "Hf 0.24 0.10 -6.58"]}, "run_times": ["r²SCAN relaxation in VASP (138 atoms): 2,755 s on 32 vCPUs (Intel Xeon).", "single points of a free atom or molecule in VASP, in several spin states (r²SCAN) (1 atoms): 32 s on 16 vCPUs (AMD EPYC).", "a leg of a r²SCAN trajectory in VASP, 3 runs (139 atoms): 7,237 to 7,338 s each on 32 vCPUs (AMD EPYC).", "r²SCAN relaxation in VASP, after an impact (138 atoms): 5,716 s on 32 vCPUs (AMD EPYC).", "single points in VASP (r²SCAN, r²SCAN+rVV10, PBEsol, RPBE), 3 runs (138 to 139 atoms): 495 to 798 s each on 32 vCPUs (AMD EPYC, Intel Xeon).", "single points of a free atom or molecule in VASP, in several spin states (r²SCAN, r²SCAN+rVV10, PBEsol, RPBE) (1 atoms): 54 s on 16 vCPUs (AMD EPYC).", "r²SCAN single point in VASP, with Bader's charges by critic2 (138 atoms): 409 s on 32 vCPUs (AMD EPYC)."]}